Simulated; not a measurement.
{"reaction": "AlF3 + SiH3 → AlF2 + SiH3F", "what": "Abstraction in the gas: SiH3 takes F from Al.", "about": "One reaction of two uncharged molecules in the gas. The first is a precursor for atomic layer or chemical vapour deposition, a fragment of one or the product of its earlier exchanges, and the other a co-reactant, etchant, by-product or radical that it may meet. Such reactions run where doses overlap, and are only analogues of those on a surface. The reaction was listed by rule, so the same pair may react faster in another way, and its molecules may never have been made. Each is taken as a monomer, though some, such as BH3 and many of Al's, dimerise. Formulas show which atoms are joined, and no multiple bonds.", "method": {"program": "PySCF 2.15.1, in Gaussian basis sets with density fitting. Elements beyond Kr have scalar-relativistic core potentials, and lighter ones no relativity.", "search": "The learned potential OrbMol-v2 searched each molecule's shapes, conformers and spins. It sought the path from random guesses with the bonds half made, and by drawing the free molecules together, and followed each saddle down on both sides. Isomers of one complex are taken to interconvert freely.", "structures": "The lowest few forms of each molecule and the lowest path's saddles were relaxed in ωB97X-D3(BJ), in def2-TZVP with def2-SVP on C and H. So were that path's intermediates, and the reactants' complex and the deepest one where the potential binds them by over 34 kJ/mol, in one whole spin. That functional also gave the harmonic vibrations (by finite differences), the dipoles, the Mayer bond orders and the Hirshfeld charges, whose free atoms are spherical, spin-restricted Hartree–Fock ones.", "energies": "Single points on those structures in def2-TZVPD, with no counterpoise correction. ωB97M-V is the main method, and each molecule has the spin that is lowest in it. Open shells are unrestricted, and so is a singlet saddle, pair's complex or molecule with a partly filled d shell, where ωB97X-D3(BJ) finds that lower. Those states were tested for stability only in that functional, from which the others start. The d⁰ molecules of Cr, Ru and Os were tested too, unless a doubt says otherwise, but are taken as open shells only where all four functionals prefer that by 8 kJ/mol or more, since exact exchange favours it. Other singlet molecules are restricted and untested. r²SCAN has no exact exchange, and usually puts barriers too low. Spin–orbit coupling is left out, but for the levels of free O, OH and halogen atoms, which are from separate first-order PBE0 runs in our DFT code.", "CCSD(T)": "On restricted Hartree–Fock orbitals with a frozen core, in def2-TZVPP, plus MP2's change on going to def2-QZVPP. It isn't extrapolated to a complete basis. Transition metals' outer s and p shells, and the d shells of Ga to Br and In to I, are correlated in these valence bases with no counterpoise correction, which overbinds their saddles and complexes (by up to 26 kJ/mol, or 39%, in a few tests in MP2).", "thermal_terms": "Ideal gases at 1 bar, of rigid rotors with unscaled harmonic vibrations, each in one conformer. The entropy of modes under about 100 cm⁻¹ is damped by Grimme's formula. All the methods share these terms.", "rates": "Transition-state theory from the free reactants over each saddle, with Eckart's tunnelling. That is in series with their meeting, as hard spheres 5 Å across, and with the products' parting, by detailed balance with such a meeting (or for a single product, with its falling apart at kT/h). They're forward rates, in the limit of high pressure, with any complex in a steady state. An error of 10 kJ/mol changes one eightfold at 300 °C. The shared entropies' error can be tenfold too, and isn't in the spread."}, "known_errors": ["Against measurements on small molecules, ωB97M-V missed three of our five marks. Its reaction enthalpies are off by 7 kJ/mol on average (8%) in 27 cases with no transition metal, which passed, and by 20 (24%) in 14 with one, which missed. Its 16 rates of abstraction are off threefold on average, which passed. Its 12 other rates are off twentyfold, and their changes between like cases by 106%, which missed. The worst are its only two of transition metals: Ti(NMe2)4 with NH3 is ten million times too slow, for no known reason, and Fe(CO)4 with H2, which changes spin, 20,000 times too fast. Its 20 activation energies are off by 7 kJ/mol (42%), which missed. In that order CCSD(T), which lacks that Ti case, is off by 6%, 16%, elevenfold, eightfold and 21%. Four more cases have no calculated rate. Nearly all the rates are of silanes and germanes, and none is of Mo, W, Ru, Rh or Ir, nor of an exchange between centres, a silylation, an addition to an oxo or a transfer of O.", "In 47 random cases with a rate, most of them small, a separate search from other random starts gave one over ten times higher in 1 (2%), by 300,000 times, and over ten times lower in 2.", "DFT refines only the potential's lowest saddle for a stage, unless that fails. "], "molecules": {"AlF3": {"spin": "singlet", "reacting_bonds": ["Al–F 1.64 Å, order 1.15"], "charges_e": ["Al +0.86"], "dipole_D": 0.0, "symmetry_number": 6}, "SiH3": {"spin": "doublet", "dipole_D": 0.01, "symmetry_number": 3}, "AlF2": {"spin": "doublet", "charges_e": ["Al +0.60"], "dipole_D": 1.82, "symmetry_number": 2}, "SiH3F": {"spin": "singlet", "reacting_bonds": ["Si–F 1.61 Å, order 1.06"], "charges_e": ["Si +0.43"], "dipole_D": 1.32, "symmetry_number": 3}}, "reaction_enthalpy_at_298_K_kJ_mol": {"ωB97M-V": 17.2, "PW6B95-D3(BJ)": 12.3, "PBE0-D3(BJ)": 15.7, "r²SCAN-D4": 21.0, "CCSD(T)": 22.1, "range": "9.8 kJ/mol, 55% of their mean size", "signs": "agree"}, "of_which_zero_point_kJ_mol": 7.2, "reaction_entropy_at_298_K_J_mol_K": 9.3, "ωB97M-V_reaction_free_energy_at_1_bar_kJ_mol": {"100 °C": 13.8, "200 °C": 13.1, "300 °C": 12.6, "400 °C": 12.1}, "paths": [{"whole_spin": "doublet", "tries": 264, "path": "The lowest found. A lower one may exist.", "stages": [{"saddle_between": "the reactants' complex and the products' complex, by descents in DFT", "imaginary_mode_cm-1": "146i", "enthalpy_over_the_free_reactants_at_298_K_kJ_mol": {"ωB97M-V": 12.9, "PW6B95-D3(BJ)": 0.2, "PBE0-D3(BJ)": -1.9, "r²SCAN-D4": -3.7, "CCSD(T)": 19.2, "range": "22.9 kJ/mol, of values near zero", "signs": "differ"}, "of_which_zero_point_kJ_mol": 7.8, "entropy_at_298_K_J_mol_K": -136.5, "parting": ["Al–F 1.82 Å, order 0.60"], "forming": ["Si–F 1.87 Å, order 0.52"], "other_bonds_between_the_two": ["Al–Si 2.64 Å, order 0.55"], "charge_on_the_first_reactants_atoms_e": -0.14, "spin_on_them": 0.56, "structure_Å": "Al 0.00 0.00 0.00; F -0.16 0.53 1.55; F -0.63 -1.46 -0.45; F -0.46 1.30 -1.18; Si 1.31 1.46 -1.76; H 2.31 2.00 -0.81; H 1.79 0.33 -2.59; H 0.89 2.56 -2.66"}], "lowest_complexes_found": [{"what": "the reactants' complex", "enthalpy_over_the_free_reactants_at_298_K_kJ_mol": {"ωB97M-V": -28.7, "PW6B95-D3(BJ)": -42.1, "PBE0-D3(BJ)": -43.4, "r²SCAN-D4": -44.4, "range": "15.7 kJ/mol, 40% of their mean size", "signs": "agree"}, "entropy_at_298_K_J_mol_K": -119.7, "parting": ["Al–F 1.65 Å, order 1.09"], "forming": ["Si–F 3.37 Å, order 0.00"], "other_bonds_between_the_two": ["Al–Si 2.78 Å, order 0.33"], "charge_on_the_first_reactants_atoms_e": -0.25, "spin_on_them": 0.3}]}], "rates": {"°C": [100, 200, 300, 400], "log10_rate_constant_cm3_per_molecule_and_s": {"ωB97M-V": [-15.4, -14.9, -14.5, -14.2], "PW6B95-D3(BJ)": [-13.6, -13.5, -13.4, -13.3], "PBE0-D3(BJ)": [-13.3, -13.3, -13.2, -13.1], "r²SCAN-D4": [-13.1, -13.1, -13.0, -13.0], "CCSD(T)": [-16.3, -15.6, -15.1, -14.7], "range": [3.2, 2.5, 2.1, 1.7]}, "ωB97M-V_log10_chance_per_collision": [-6.1, -5.6, -5.3, -5.0], "ωB97M-V_limited_at_300_°C_by": "a saddle", "ωB97M-V_tunnelling_factor_at_the_highest_saddle": [1.0, 1.0, 1.0, 1.0]}, "run_times": ["search over shapes, conformers and spins, with the learned potential OrbMol-v2, 4 runs (3 to 5 atoms): 12 to 14 s each on 4 vCPUs (AMD EPYC, Intel Xeon).", "ωB97X-D3(BJ) relaxations and vibrations, and single points in four functionals, in PySCF, 4 runs (3 to 5 atoms): 22 to 55 s each on 4 vCPUs (AMD EPYC).", "search for a reaction's path, with the learned potential OrbMol-v2, 2 runs (8 atoms): 176 to 271 s each on 16 vCPUs (AMD EPYC).", "ωB97X-D3(BJ) saddle search and vibrations, and single points in four functionals, in PySCF (8 atoms): 796 s on 8 vCPUs (AMD EPYC).", "ωB97X-D3(BJ) relaxation of a complex, its vibrations, and single points in four functionals, in PySCF (8 atoms): 207 s on 8 vCPUs (AMD EPYC).", "CCSD(T) in a triple-zeta basis, and MP2 in that and a quadruple-zeta one, in PySCF (8 atoms): 1,701 s on 8 vCPUs (AMD EPYC).", "CCSD(T) in a triple-zeta basis, and MP2 in that and a quadruple-zeta one, in PySCF, 4 runs (3 to 5 atoms): 16 to 179 s each on 4 vCPUs (AMD EPYC)."]}